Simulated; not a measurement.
{"formula": "Y8MgNi2Al", "space_group": "Imm2", "property": "orbital make-up of the electronic states", "method": {"name": "r²SCAN, with Löwdin's projections of the states", "program": "our DFT code", "known_error": "In our tests on 61 crystals, our DFT code and VASP agreed within 0.05 eV on a centre and 1 point on a share nine times in ten, but another choice of orbitals often changes a share by 10 to 60% of itself, and typically moves a centre by 0.1 eV, or by 0.3 for an early metal's d and 0.7 for a metal's p."}, "notes": ["Our DFT code projects the states on free atoms' orbitals, made orthogonal by Löwdin's method, and our own script averages over energy, so counts and shares are approximate.", "A shell's centre is the mean energy of the middle 80% of its filled states, over all its element's atoms, and its marks are the means around their 10% and 90% points. Its count includes its share of the bonds, so a formally empty shell has one too.", "Energies are from the Fermi level, and states are counted down to −12 eV, or −17 for Y 4d and Al 3p. A shell may have gaps between its marks, so its centre is a mean and needn't be a level. Weight in a distant band can pull a mark far out, and the centre too.", "Densities of states are of both spins, and are converged to about 5%, except beside narrow peaks and in dips. Those at the Fermi level are averaged over about 0.1 eV, so beside a steep edge they take in its tail.", "The rest of the states lies in shells that aren't named, such as most elements' outer s, or in no orbital, as between the atoms. Most metals' empty p shells aren't projected on, so their neighbours' counts and shares take in part of that weight.", "The d shell of Y is wide enough to take in part of the neighbours' states, so its weight in the filled states and at the Fermi level can be too high."], "structure": {"cell": {"a": 9.544, "b": 9.646, "c": 13.546}, "sites": [["Y", "2a", 0, 0, 0], ["Y", "2a", 0, 0, 0.3739], ["Y", "2b", 0, 0.5, 0.1229], ["Y", "2b", 0, 0.5, 0.7449], ["Y", "4c", 0.1944, 0, 0.7852], ["Y", "4d", 0, 0.1993, 0.5893], ["Y", "8e", 0.1878, 0.1843, 0.1851], ["Y", "8e", 0.1887, 0.3104, 0.937], ["Mg", "4d", 0, 0.3463, 0.3637], ["Ni", "4c", 0.2142, 0, 0.5788], ["Ni", "4d", 0, 0.2155, 0.795], ["Al", "4c", 0.3424, 0, 0.0201]], "relaxed_in": "r²SCAN", "starting_structure": "a guess, made by putting other elements into another crystal's structure, and relaxing or resizing it with learned potentials"}, "values": {"filled_shells": {"Y 4d": {"electrons_per_atom": 2.1, "centre_eV": -1.33, "lower_mark_eV": -3.0, "upper_mark_eV": -0.2}, "Ni 3d": {"electrons_per_atom": 8.9, "centre_eV": -2.07, "lower_mark_eV": -2.4, "upper_mark_eV": -1.6}, "Al 3p": {"electrons_per_atom": 2.7, "centre_eV": -1.87, "lower_mark_eV": -4.1, "upper_mark_eV": -0.5}}, "states_at_the_fermi_level_per_eV_per_atom": 0.91, "mean_states_per_eV_per_atom_in_ranges_from_the_fermi_level": {"−1.5 to 0 eV": 0.79, "−0.3 to 0 eV": 0.96, "0 to 0.3 eV": 1.0, "0 to 1.5 eV": 1.02}, "shares_at_the_fermi_level_percent": {"Y 4d": 70, "Ni 3d": 6, "Al 3p": 4, "the rest": 20}, "states_at_the_fermi_level_per_eV_per_atom_of_its_element": {"Y 4d": 0.97, "Ni 3d": 0.32, "Al 3p": 0.44}}, "ground_state": {"method": "r²SCAN", "program": "our DFT code", "energy_above_hull_meV_per_atom": 0, "magnetic_order": "none"}, "notes_on_the_results": {"notes": ["Within 1.5 eV of the Fermi level the density of states, per eV and atom and averaged over about 0.1 eV, is highest (1.51) at +0.80 eV. It stays above half of that from −0.93 to +0.97 eV. Within 1.5 eV of the Fermi level it is lowest (0.48) at −1.40 eV."]}, "run_times": {"this_property": ["Our DFT code, r²SCAN single point with density of states (24 atoms, 6×6×6 k-mesh, 10×10×10 k-mesh for the density of states): 6.3 min on 16 vCPUs (AMD EPYC)."]}}